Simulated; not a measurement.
{"material": "I4/mmm Nd₂O₂Te(101) on Pbam Pb₃O₄(110)", "family": "junctions of semiconductors and insulators", "design": {"substrate": "Pb3O4", "film": "Nd2O2Te", "fit": 1}, "method": "One abrupt interface between two stoichiometric slabs in vacuum, at 0 K, with the film strained to the substrate. Indices are on the axes of each space group's standard setting. Each crystal was relaxed beforehand in r²SCAN+rVV10 in VASP. The learned potential PET-MAD ranked its faces and endings, and with D3 chose the arrangement, and but for magnetic metals and some other magnets set the film's thinning and inner displacements and each slab's far face, which DFT holds as they are. r²SCAN+rVV10 in our DFT code (PAW, 480 eV, dipole correction) relaxed up to 6 Å on each side of the interface, and the same atoms of each slab alone, for up to three pairs of endings. The values are those of the pair with the highest work of separation less the cost of its two cuts, which is the potential's less what the bare slabs gain in DFT. Band edges are those of the unstrained bulk crystals in HSE06, plus any spin–orbit shift from r²SCAN in VASP, lined up by the atoms' potentials in each slab's middle, and followed to the interface along any field there.", "check_against_measurements": {"summary": "The valence offsets were compared with published measurements on 103 pairs, whatever face was measured, and the conduction offsets on 40, many of them derived from measured gaps. They were 0.91 and 0.93 eV off (root mean square). Half of the valence offsets were within 0.38 eV, but 19 missed by over 1 eV, and the worst by 3.9 eV. Sorted afterwards, those with a face that is said to be made neutral by a partly filled plane, or with a warning of a field, did no better than predicting no change, and those with a gap of over 6 eV were about 1.2 eV off. The work and the dipole are unchecked. About a fifth of the library was added after this comparison: most of its magnets, ordered alloys and semimetals, every crystal of over 24 atoms, and those with Pr, Nd or a noble gas.", "properties": {"valence offset": {"bar": "missed, with a mean error in a change of 0.92 eV, against a bar of 0.35 and 1.76 for predicting no change", "least_change_taken_as_resolved": "0.95 eV"}, "conduction offset": {"bar": "missed, with a mean error in a change of 0.70 eV, against a bar of 0.35 and 1.42 for predicting no change", "least_change_taken_as_resolved": "0.95 eV"}}}, "warnings": ["The 4f electrons of Nd are held in the core, as for a trivalent atom, by pslibrary's PAW files with an added f projector that was set by agreement with VASP.", "In real Nd₂O₂Te, 4f levels can lie inside this gap, which may then be narrower, and neither code has them.", "Nothing tests how far the two crystals would react in time, or whether this interface could be grown. Other faces, endings or oxygen contents can give very different values."], "substrate": {"formula": "Pb3O4", "space_group": "Pbam", "lattice_lengths_A": [6.808, 9.883, 3.439], "face": "(110)", "cells_in_the_ending": 1, "outer_planes_before_relaxing": "Pb₂O, O at 0.5 Å, O₂ at 1.6 Å, Pb₂O at 2.0 Å", "on_the_relaxed_bare_face": "each element's outermost atom lies at a depth of 0.0 Å for O and 0.1 Å for Pb", "hse06_gap_eV": 1.74, "r2scan_rvv10_gap_without_spin_orbit_coupling_eV": 1.23, "spin_orbit_coupling_included": true, "bare_ionisation_energy_eV": 5.58, "bare_electron_affinity_eV": 3.83}, "film": {"formula": "Nd2O2Te", "space_group": "I4/mmm", "lattice_lengths_A": [4.046, 4.046, 12.863], "face": "(101)", "cells_in_the_ending": 1, "outer_planes_before_relaxing": "Nd, O at 0.3 Å, Te at 1.3 Å, O at 2.3 Å", "on_the_relaxed_bare_face": "each element's outermost atom lies at a depth of 0.0 Å for Nd, 0.1 Å for O and 1.0 Å for Te", "note": "The lattice lengths are the unstrained crystal's, and the bare levels the strained film's.", "hse06_gap_eV": 2.17, "r2scan_rvv10_gap_without_spin_orbit_coupling_eV": 1.97, "spin_orbit_coupling_included": true, "bare_ionisation_energy_eV": 3.17, "bare_electron_affinity_eV": 1.0}, "fit": "3 cells of Nd₂O₂Te(101) on 2 of Pb₃O₄(110), with [1-1-1] along [001], in 82.5 Å² and 187 atoms; the film is strained by +3.2% and −2.3% in the plane and −0.5% along its normal", "values": {"valence_offset_eV": 1.48, "conduction_offset_eV": 1.91, "work_of_separation_J_per_m2": 0.76, "shortest_distance_across_A": 2.42, "interface_dipole_eV": -0.93, "alignment": "staggered (type II), with the lower conduction edge in Pb₃O₄ and the higher valence edge in Nd₂O₂Te"}, "standard_errors": {}, "definitions": {"valence_offset_eV": "The film's valence edge less the substrate's.", "conduction_offset_eV": "The film's conduction edge less the substrate's.", "work_of_separation_J_per_m2": "The energy to part the interface into two relaxed slabs, with the film still strained.", "shortest_distance_across_A": "The shortest distance between an atom of the substrate and one of the film.", "interface_dipole_eV": "How far joining raises the film's levels against the substrate's, from where a common vacuum level puts them."}, "search": ["the learned potential PET-MAD, with D3's dispersion, relaxed 32 placings, and has a work of separation of 0.84 J/m² for this one", "Pb₃O₄ ends, before relaxing and in one cell of its face, in Pb₂O, O at 0.5 Å, O₂ at 1.6 Å, Pb₂O at 2.0 Å", "Nd₂O₂Te ends, before relaxing and in one cell of its face, in Nd, O at 0.3 Å, Te at 1.3 Å, O at 2.3 Å", "the potential has no spin, and was given La in place of Nd"], "other_endings": [], "bonding": "shortest distance across 2.42 Å (Nd–O, the film's atom first); contacts within 1.17 times their covalent radii and 0.7 Å of both atoms' shortest: Nd–O 3.6 per nm² at 2.42–2.63 Å, O–Pb 1.2 per nm² at 2.47 Å, Nd–Pb 2.4 per nm² at 3.26–3.32 Å", "structure": {"cell_A": [[-6.878, 0.0, 0.0], [-3.439, -12.001, 0.0], [0.0, 0.0, 56.0]], "symbols": "O Pb Pb O O O Pb Pb O O O Pb Pb O O Pb Pb O O O Pb Pb O O O Pb Pb O O Pb Pb O O O Pb Pb O O O Pb Pb O O Pb Pb O O O Pb Pb O O O Pb Pb O O Pb Pb O O O Pb Pb O O O Pb Pb O O Pb Pb O O O Pb Pb O O O Pb Pb O O Pb Pb O O O Pb Pb O O O Pb Pb O O Pb Pb O O O Pb Pb O O O Pb Pb O Nd O Te O Nd Nd O Te O Nd Nd O Te O Nd Nd O Te O Nd Nd O Te O Nd Nd O Te O Nd Nd O Te O Nd Nd O Te O Nd Nd O Te O Nd Nd O Te O Nd Nd O Te O Nd Nd O Te O Nd Nd O Te O Nd Nd O Te O Nd Nd O Te O Nd", "substrate_atoms": 112, "positions_from_the_learned_potential_A": [[-6.88, -1.44, 7.62], [-5.16, -8.96, 7.76], [-5.16, -2.92, 7.84], [-5.16, -6.58, 8.11], [-5.16, -11.0, 9.08], [-6.88, -8.61, 9.21], [-6.88, -0.37, 9.45], [-6.88, -6.4, 9.45], [-6.88, -4.24, 9.73], [-5.16, -1.76, 9.87], [-5.16, -6.3, 10.91], [-5.16, -9.84, 11.23], [-5.16, -3.9, 11.28], [-6.88, -11.41, 11.38], [-6.88, -5.28, 13.18], [-5.16, -0.79, 13.3], [-5.16, -6.86, 13.38], [-5.16, -10.38, 13.68], [-5.16, -2.91, 14.69], [-6.88, -0.42, 14.84], [-6.88, -4.28, 15.1], [-6.88, -10.28, 15.1], [-6.88, -8.13, 15.35], [-5.16, -5.64, 15.5], [-5.16, -10.17, 16.51], [-5.16, -1.7, 16.81], [-5.16, -7.76, 16.9], [-6.88, -3.28, 17.01], [-6.88, -9.14, 18.79], [-5.16, -4.66, 18.9], [-5.16, -10.72, 18.99], [-5.16, -2.24, 19.29], [-5.16, -6.78, 20.3], [-6.88, -4.29, 20.45], [-6.88, -8.14, 20.7], [-6.88, -2.14, 20.7], [-6.88, -11.99, 20.96], [-5.16, -9.5, 21.11], [-5.16, -2.03, 22.12], [-5.16, -5.56, 22.41], [-5.16, -11.62, 22.5], [-6.88, -7.14, 22.62], [-6.87, -1.02, 24.47], [-5.17, -8.41, 24.16], [-5.17, -2.57, 24.46], [-5.18, -6.16, 24.92], [-5.17, -10.73, 25.89], [-6.79, -8.29, 26.06], [-3.43, -0.09, 26.45], [-6.88, -6.15, 26.38], [-6.84, -3.96, 26.6], [-5.17, -1.47, 26.79], [-5.08, -6.15, 27.82], [-5.17, -9.14, 27.49], [-5.15, -3.41, 27.93], [-6.78, -11.22, 28.41], [-3.44, -1.44, 7.62], [-8.6, -8.96, 7.76], [-1.72, -2.92, 7.84], [-8.6, -6.58, 8.11], [-8.6, -11.0, 9.08], [-3.44, -8.61, 9.21], [-3.44, -0.37, 9.45], [-3.44, -6.4, 9.45], [-3.44, -4.24, 9.73], [-1.72, -1.76, 9.87], [-8.6, -6.3, 10.91], [-8.6, -9.84, 11.23], [-1.72, -3.9, 11.28], [-3.44, -11.41, 11.38], [-3.44, -5.28, 13.18], [-1.72, -0.79, 13.3], [-8.6, -6.86, 13.38], [-8.6, -10.38, 13.68], [-1.72, -2.91, 14.69], [-3.44, -0.42, 14.84], [-3.44, -4.28, 15.1], [-3.44, -10.28, 15.1], [-3.44, -8.13, 15.35], [-1.72, -5.64, 15.5], [-8.6, -10.17, 16.51], [-1.72, -1.7, 16.81], [-8.6, -7.76, 16.9], [-3.44, -3.28, 17.01], [-3.44, -9.14, 18.79], [-1.72, -4.66, 18.9], [-8.6, -10.72, 18.99], [-1.72, -2.24, 19.29], [-8.6, -6.78, 20.3], [-3.44, -4.29, 20.45], [-3.44, -8.14, 20.7], [-3.44, -2.14, 20.7], [-3.44, -11.99, 20.96], [-8.6, -9.5, 21.11], [-1.72, -2.03, 22.12], [-1.72, -5.56, 22.41], [-8.6, -11.62, 22.5], [-3.44, -7.14, 22.62], [-3.46, -1.03, 24.47], [-8.61, -8.81, 24.73], [-1.73, -2.57, 24.53], [-8.57, -6.28, 24.94], [-8.61, -10.73, 26.18], [-3.55, -8.27, 26.04], [-0.03, -0.1, 26.44], [-3.42, -6.09, 26.29], [-3.43, -3.93, 26.55], [-1.72, -1.49, 26.77], [-1.73, -5.98, 27.73], [-8.63, -9.88, 28.68], [-1.68, -3.63, 28.02], [-3.57, -11.2, 28.39], [-8.71, -11.99, 48.38], [-6.76, -1.72, 48.23], [-5.83, -10.73, 47.33], [-9.34, -11.8, 46.26], [-0.69, -1.48, 46.01], [-4.27, -0.28, 44.6], [-5.94, -1.96, 44.32], [-4.81, -11.0, 43.3], [-4.83, -0.1, 42.34], [-6.47, -1.85, 42.01], [-3.14, -0.51, 40.76], [-7.09, -10.27, 40.43], [-3.67, -11.36, 39.46], [-3.69, -0.46, 38.5], [-7.63, -10.21, 38.17], [-2.01, -0.87, 36.92], [-5.95, -10.63, 36.59], [-9.41, -11.72, 35.62], [-2.55, -0.75, 34.65], [-6.44, -10.44, 34.24], [-0.88, -1.25, 33.0], [-4.81, -10.94, 32.67], [-8.37, -11.9, 31.66], [-1.61, -1.18, 30.83], [-5.15, -10.99, 30.25], [-6.41, -3.99, 48.38], [-7.91, -5.72, 48.23], [-3.54, -2.73, 47.33], [-7.05, -3.8, 46.26], [-1.84, -5.48, 46.01], [-5.42, -4.28, 44.6], [-7.09, -5.96, 44.32], [-2.51, -3.0, 43.3], [-5.97, -4.1, 42.34], [-7.62, -5.85, 42.01], [-4.29, -4.51, 40.76], [-4.79, -2.26, 40.43], [-1.38, -3.36, 39.46], [-4.84, -4.46, 38.5], [-5.34, -2.21, 38.17], [-3.15, -4.87, 36.92], [-3.66, -2.62, 36.59], [-7.12, -3.72, 35.62], [-3.69, -4.78, 34.64], [-4.21, -2.45, 34.35], [-2.1, -5.25, 32.87], [-2.59, -2.92, 32.79], [-6.1, -4.02, 31.72], [-2.9, -4.89, 30.71], [-3.3, -2.62, 30.68], [-7.56, -7.99, 48.38], [-9.06, -9.72, 48.23], [-4.68, -6.73, 47.33], [-8.19, -7.8, 46.26], [-2.99, -9.48, 46.01], [-6.57, -8.28, 44.6], [-8.24, -9.96, 44.32], [-3.66, -7.0, 43.3], [-7.12, -8.1, 42.34], [-8.76, -9.85, 42.01], [-5.43, -8.51, 40.76], [-5.94, -6.26, 40.43], [-2.52, -7.36, 39.46], [-5.98, -8.46, 38.5], [-6.48, -6.21, 38.17], [-4.3, -8.87, 36.92], [-4.8, -6.62, 36.59], [-8.27, -7.72, 35.62], [-4.81, -8.75, 34.61], [-5.33, -6.45, 34.26], [-3.23, -9.19, 32.81], [-3.73, -6.89, 32.6], [-7.1, -8.01, 31.6], [-3.82, -8.96, 30.58], [-4.28, -6.69, 30.27]], "relaxed_positions_A": [[-6.88, -1.44, 7.62], [-5.16, -8.96, 7.76], [-5.16, -2.92, 7.84], [-5.16, -6.58, 8.11], [-5.16, -11.0, 9.08], [-6.88, -8.61, 9.21], [-6.88, -0.37, 9.45], [-6.88, -6.4, 9.45], [-6.88, -4.24, 9.73], [-5.16, -1.76, 9.87], [-5.16, -6.3, 10.91], [-5.16, -9.84, 11.23], [-5.16, -3.9, 11.28], [-6.88, -11.41, 11.38], [-6.88, -5.28, 13.18], [-5.16, -0.79, 13.3], [-5.16, -6.86, 13.38], [-5.16, -10.38, 13.68], [-5.16, -2.91, 14.69], [-6.88, -0.42, 14.84], [-6.88, -4.28, 15.1], [-6.88, -10.28, 15.1], [-6.88, -8.13, 15.35], [-5.16, -5.64, 15.5], [-5.16, -10.17, 16.51], [-5.16, -1.7, 16.81], [-5.16, -7.76, 16.9], [-6.88, -3.28, 17.01], [-6.88, -9.14, 18.79], [-5.16, -4.66, 18.9], [-5.16, -10.72, 18.99], [-5.16, -2.24, 19.29], [-5.16, -6.78, 20.3], [-6.88, -4.29, 20.45], [-6.88, -8.14, 20.7], [-6.88, -2.14, 20.7], [-6.88, -11.99, 20.96], [-5.16, -9.5, 21.11], [-5.16, -2.03, 22.12], [-5.16, -5.56, 22.41], [-5.16, -11.62, 22.5], [-6.88, -7.14, 22.62], [-6.87, -0.99, 24.47], [-5.14, -8.45, 24.27], [-5.16, -2.52, 24.55], [-5.15, -6.13, 24.91], [-5.16, -10.67, 25.83], [-6.78, -8.24, 26.01], [-3.44, -0.01, 26.44], [-6.84, -6.12, 26.36], [-6.8, -3.96, 26.66], [-5.16, -1.44, 26.79], [-5.04, -6.08, 27.82], [-5.21, -9.19, 27.57], [-5.11, -3.43, 27.97], [-6.68, -11.04, 28.32], [-3.44, -1.44, 7.62], [-8.6, -8.96, 7.76], [-1.72, -2.92, 7.84], [-8.6, -6.58, 8.11], [-8.6, -11.0, 9.08], [-3.44, -8.61, 9.21], [-3.44, -0.37, 9.45], [-3.44, -6.4, 9.45], [-3.44, -4.24, 9.73], [-1.72, -1.76, 9.87], [-8.6, -6.3, 10.91], [-8.6, -9.84, 11.23], [-1.72, -3.9, 11.28], [-3.44, -11.41, 11.38], [-3.44, -5.28, 13.18], [-1.72, -0.79, 13.3], [-8.6, -6.86, 13.38], [-8.6, -10.38, 13.68], [-1.72, -2.91, 14.69], [-3.44, -0.42, 14.84], [-3.44, -4.28, 15.1], [-3.44, -10.28, 15.1], [-3.44, -8.13, 15.35], [-1.72, -5.64, 15.5], [-8.6, -10.17, 16.51], [-1.72, -1.7, 16.81], [-8.6, -7.76, 16.9], [-3.44, -3.28, 17.01], [-3.44, -9.14, 18.79], [-1.72, -4.66, 18.9], [-8.6, -10.72, 18.99], [-1.72, -2.24, 19.29], [-8.6, -6.78, 20.3], [-3.44, -4.29, 20.45], [-3.44, -8.14, 20.7], [-3.44, -2.14, 20.7], [-3.44, -11.99, 20.96], [-8.6, -9.5, 21.11], [-1.72, -2.03, 22.12], [-1.72, -5.56, 22.41], [-8.6, -11.62, 22.5], [-3.44, -7.14, 22.62], [-3.44, -1.01, 24.47], [-8.59, -8.77, 24.71], [-1.73, -2.54, 24.67], [-8.54, -6.19, 24.92], [-8.61, -10.77, 25.94], [-3.51, -8.22, 26.0], [-0.01, -0.02, 26.45], [-3.38, -6.08, 26.29], [-3.37, -3.94, 26.58], [-1.72, -1.42, 26.75], [-1.67, -6.0, 27.72], [-8.75, -9.74, 29.11], [-1.64, -3.75, 28.14], [-3.66, -11.07, 28.34], [-8.72, -12.03, 48.2], [-6.77, -1.76, 48.05], [-5.84, -10.77, 47.15], [-9.35, -11.84, 46.08], [-0.7, -1.51, 45.83], [-4.28, -0.31, 44.43], [-5.95, -1.99, 44.15], [-4.82, -11.03, 43.13], [-4.84, -0.13, 42.16], [-6.48, -1.88, 41.84], [-3.15, -0.54, 40.58], [-7.1, -10.3, 40.26], [-3.68, -11.39, 39.29], [-3.7, -0.49, 38.32], [-7.64, -10.25, 38.0], [-2.02, -0.9, 36.74], [-5.96, -10.66, 36.42], [-9.42, -11.75, 35.45], [-2.58, -0.78, 34.48], [-6.43, -10.47, 34.14], [-0.93, -1.27, 32.89], [-4.8, -10.97, 32.55], [-8.38, -11.86, 31.46], [-1.64, -1.21, 30.71], [-5.19, -11.04, 30.23], [-6.42, -4.02, 48.2], [-7.92, -5.76, 48.05], [-3.55, -2.76, 47.15], [-7.06, -3.84, 46.08], [-1.85, -5.51, 45.83], [-5.43, -4.31, 44.43], [-7.1, -5.99, 44.15], [-2.52, -3.03, 43.13], [-5.98, -4.13, 42.16], [-7.63, -5.89, 41.84], [-4.3, -4.54, 40.58], [-4.8, -2.3, 40.26], [-1.39, -3.39, 39.29], [-4.85, -4.49, 38.32], [-5.35, -2.24, 38.0], [-3.16, -4.9, 36.74], [-3.67, -2.66, 36.42], [-7.13, -3.75, 35.45], [-3.7, -4.81, 34.48], [-4.22, -2.5, 34.26], [-2.15, -5.26, 32.76], [-2.59, -2.95, 32.7], [-6.14, -4.02, 31.63], [-2.96, -4.91, 30.56], [-3.36, -2.64, 30.68], [-7.57, -8.03, 48.2], [-9.07, -9.76, 48.05], [-4.69, -6.76, 47.15], [-8.21, -7.84, 46.08], [-3.0, -9.51, 45.83], [-6.58, -8.31, 44.43], [-8.25, -9.99, 44.15], [-3.67, -7.03, 43.13], [-7.13, -8.13, 42.16], [-8.78, -9.89, 41.84], [-5.45, -8.54, 40.58], [-5.95, -6.3, 40.26], [-2.53, -7.39, 39.29], [-6.0, -8.49, 38.32], [-6.49, -6.25, 38.0], [-4.31, -8.9, 36.74], [-4.81, -6.66, 36.42], [-8.28, -7.75, 35.45], [-4.82, -8.78, 34.46], [-5.33, -6.48, 34.17], [-3.27, -9.19, 32.75], [-3.75, -6.92, 32.5], [-7.13, -8.0, 31.56], [-3.8, -8.98, 30.45], [-4.39, -6.68, 30.29]], "largest_force_eV_per_A": 0.062}, "run_times": ["structure search with the learned potential PET-MAD and D3 (187 atoms): 428 s on 16 vCPUs (AMD EPYC).", "r²SCAN+rVV10 potentials and edges of a bulk crystal in our DFT code, 2 runs (5 to 14 atoms): 8 to 9 s each on 16 vCPUs (AMD EPYC, Intel Xeon).", "HSE06 band edges of a bulk crystal in our DFT code (14 atoms): 11 s on 16 vCPUs (Intel Xeon).", "HSE06 band edges of a bulk crystal in our DFT code (5 atoms): 28 s on 16 vCPUs (AMD EPYC).", "r²SCAN+rVV10 relaxation of a slab in our DFT code, 3 runs (75 to 187 atoms): 100 to 747 s each on 16 vCPUs (AMD EPYC, Intel Xeon).", "r²SCAN+rVV10 single point of a slab in our DFT code, 3 runs (75 to 187 atoms): 25 to 352 s each on 16 vCPUs (AMD EPYC, Intel Xeon)."]}